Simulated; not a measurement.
{"film": "amorphous In–Ga–Sn oxide (In:Ga:Sn = 4:1:1)", "defect": "an oxygen vacancy", "series": "Oxygen vacancies in amorphous In–Ga–Sn oxide (In:Ga:Sn = 4:1:1), from site to site", "method": "Plane-wave PAW DFT in our DFT code, at the one k-point (¼, ¼, ¼) and at the film's own fixed lattice. r²SCAN found the structures, with the middle of a smooth cutoff at 330 eV in the searches and then at 540 eV. HSE06, DD-PBE0 and HISS are single points at those structures, at 510 eV. DD-PBE0 has 1/ε∞ = 0.254 of exact exchange, by the film's calculated ε∞, and HISS is a double range-separated hybrid. An even number of electrons was relaxed without spin, and then tested for a lower magnetic state in r²SCAN, but in the hybrids only at saddles with a narrow gap. \"HSE06, relaxed\" is no single point, but has each structure converged again in HSE06. At each charge DFT relaxed starting structures about the site, and for a full shell that stayed there a learned potential proposed more. The lowest form at the site was taken, which needn't be the lowest in the cell. Where hops were searched, it then settled, step by step, into any lower minimum that it reaches with its electrons kept, either over less than 0.2 eV or, if that minimum is no hop away, by a way no higher than its lowest hop. Values are for the settled form unless they say otherwise. A vacancy lies at that O site of the perfect film which is left over when all O are matched to those by the least movement, so it can move while trapped electrons stay on some of the same metals. An ionised one often settles at another site, and its main level then includes that move. Annealing, which wasn't done, would let an ionised one find lower sites and the glass close up further about it, and so raise its levels. Where no other start held two electrons, some moved metals or an O by 1 to 3 Å to make room for them, and how fast such a form arises is unknown. A hop moves an O or H by over 1.5 Å to another site, or changes what an H is bonded to. It keeps any trapped electrons at every minimum and saddle on its way, and in r²SCAN has a barrier back of at least 0.15 eV. Its barrier is r²SCAN's highest saddle over the start, with no zero-point energy or correction for images. Where it has several, those within 0.1 eV of that one were tested too, and some lower ones, as where its prefactor is large. Its rate adds the waiting time over any of them that lengthens the wait by a quarter or more in some method. An untested one may still be the slowest. A rate is along that one way, and counts no time in any minimum but the start. A hop's end may fall further. A single hop may be undone, so these aren't the activation energies of diffusion. Climbing-image nudged elastic bands (NEBs) ran towards the likeliest neighbouring minima. A saddle was sought at each hump, and any that converged was relaxed down both sides, until saddles, or NEBs with no hump, joined the two ends, or a few rounds had run. The lowest hops found are given, with each sort of end in turn. Rates are from harmonic transition-state theory with quantum modes and no thermal expansion, times Skodje and Truhlar's tunnelling factor for a parabolic barrier. A prefactor is one saddle's rate divided by exp(−barrier/kT), so it includes the zero-point energy, which the barrier leaves out. Every method's rate has r²SCAN's prefactor, in which any other mode within 15 cm⁻¹ of zero counts as 15. The modes are the whole cell's, at the lower cutoff. Structures and charges are r²SCAN's. A metal counts as bonded to O and to H within 2.65 and 2.45 Å for In, 2.35 and 2.2 Å for Ga and 2.6 and 2.35 Å for Sn. A bond to O is broken or made if it passes that by 0.15 Å on both sides. Coordinates are in Å from the O, the vacant site, the H or the middle of two H.", "film's_making": "The film is modelled by 6 cubic and periodic cells of 155 atoms, with no surface and no hydrogen of their own. They're fully oxidised (In at +3, Ga at +3, Sn at +4), so no cation dopes them, and they have no carriers. A learned potential cooled each from a melt, at 30 K/ps from 1,900 to 700 K, at no pressure. Its cations began mixed at random, and cells so small can't show whether they would separate. r²SCAN relaxed the cells to zero pressure, though a cube keeps a shear stress, mostly of 1 to 2 GPa, and aged them: it put a vacancy (neutral, and +2) or a proton at each O, or a hydride beside each metal atom, relaxed, undid that and relaxed again, and kept forms that were over 0.04 eV lower with no O–O or metal–metal bond. A wider search can still find lower ones. A sputtered or ALD film isn't made so, and its structure may differ.", "known_errors": "A random sample of defects was repeated, across some tens of amorphous oxides of In or Sn with various other cations. At the same structures, 55 r²SCAN barriers differed in VASP by 0.04 eV (root mean square; 5% of their mean). Against the RPA at the same structures, 227 barriers differed by 14% of their mean in r²SCAN, 8% in HSE06, 7% in DD-PBE0 and 18% in HISS (root mean squares). On average r²SCAN's were 7% lower, and HISS's 7% higher. The following tests are of the same methods in amorphous In–Ga–Zn oxides, and not in this film. At 34 sites r²SCAN's search was repeated with twice the effort and another seed. Of their 50 lowest barriers, 37 stayed within 0.05 eV. The rest moved by a median of 24%, and three several-fold, mostly as the defect began in another form. At the full cutoff and with opposite finite differences, 12 hops' r²SCAN prefactors moved by 0.08 of a decade (root mean square; 20%), but the harmonic approximation itself wasn't tested. Converged again in cells eight times as large, in r²SCAN at the lower cutoff, 61 barriers moved by 0.10 eV (root mean square; 12% of their mean), and most where the defect rearranges the film widely. Nine more had saddles whose filled level lay over r²SCAN's conduction edge or within 0.3 eV of it, and at least four of those ionised. Even with their electrons kept at the defect, the nine fell by 25% on average (17% in HSE06 at those structures), and two by over 75%. ", "lab_check": "Nothing that this method gives for defects in this film has been checked against measurements. Against six measured amorphous oxides with Sn or Mg, HSE06's gaps were on average 31% too narrow, and HISS's and DD-PBE0's 12 and 15% off (root mean squares). What follows is of the same method in oxides of In, Ga and Zn alone. We found no measured barrier or rate that is known to be this defect's, so these values are unchecked. Models of films' anneals and transistors' drift that were built on like calculations have missed their tests against measurements.", "cell": {"atoms": "In40 Ga10 Sn10 O95", "side_Å": 12.67, "film's_density_g/cm³": 6.61}, "site": "cell 4, site 99 (In3), an O that was chosen at random, apart from its cell's others", "charges": [{"charge": "+2", "start": {"vacant_O_site_in_the_perfect_film": {"its_metals_(and_how_many_O_each_has)": "In at 2.06 Å (5 O), In at 2.07 Å (5 O), In at 2.11 Å (5 O)", "Bader_charge_e": -1.26, "electron's_potential_energy_over_the_mean_at_O_eV": 0.53}}, "search": "14 relaxations at neighbouring places, 17 NEBs and 25 saddles", "hops": [{"hop": "the vacancy moves", "saddles_on_the_way": 1, "film's_change": {"furthest_move": "O by 1.85 Å", "move_over_0.5_Å": "3 O", "bonds_broken": "1 In–O and 1 Sn–O", "bonds_made": "3 In–O"}, "saddle": {"its_unstable_mode_moves_most": "O", "moving_O's_metals": "In at 2.01 Å (4 O), In at 2.02 Å (5 O)", "atoms_within_3.5_Å_of_the_moving_O_xyz": "O 0.00 0.00 0.00; In -0.90 -1.20 1.33; In 0.18 2.01 -0.11; O -0.48 -1.62 -2.13; In -1.76 -0.02 -2.34; O -0.60 1.88 -2.21; O 1.69 2.08 1.48; O 0.96 -2.95 -0.30; O -1.48 2.58 1.06; In 1.66 -1.85 -1.99; O -2.24 -0.08 2.36; O -1.95 -2.81 0.34", "imaginary_wavenumber_cm⁻¹": 133}, "end": {"metals_about_the_emptied_site": "In3"}, "end_over_the_start_eV": {"r²SCAN": -0.85, "HSE06": -0.88, "DD-PBE0": -0.88, "HISS": -0.94}, "barrier_eV": {"r²SCAN": 0.36, "HSE06": 0.39, "DD-PBE0": 0.4, "HISS": 0.45, "HSE06, relaxed": 0.39}, "barrier's_range_across_methods": {"eV": 0.09, "percent_of_their_mean": 23}, "zero-point_change_eV": -0.02, "rates": {"100 °C": {"prefactor_THz": 2.9, "log10_of_the_rate_per_second": {"r²SCAN": 7.6, "HSE06": 7.1, "DD-PBE0": 7.1, "HISS": 6.4, "HSE06, relaxed": 7.2}, "range_in_decades": 1.3}, "250 °C": {"prefactor_THz": 2.7, "log10_of_the_rate_per_second": {"r²SCAN": 9.0, "HSE06": 8.6, "DD-PBE0": 8.6, "HISS": 8.1, "HSE06, relaxed": 8.7}, "range_in_decades": 0.9}, "400 °C": {"prefactor_THz": 2.7, "log10_of_the_rate_per_second": {"r²SCAN": 9.7, "HSE06": 9.5, "DD-PBE0": 9.4, "HISS": 9.1, "HSE06, relaxed": 9.5}, "range_in_decades": 0.7}}, "notes": ["At the end, relaxing in HSE06 led to another structure, with a move of 0.6 Å, so that has no value."]}, {"hop": "the vacancy moves", "saddles_on_the_way": 1, "film's_change": {"furthest_move": "O by 1.97 Å", "move_over_0.5_Å": "4 O", "bonds_broken": "4 In–O and 1 Sn–O", "bonds_made": "3 In–O"}, "saddle": {"its_unstable_mode_moves_most": "O", "moving_O's_metals": "In at 2.02 Å (5 O), In at 2.04 Å (5 O)", "atoms_within_3.5_Å_of_the_moving_O_xyz": "O 0.00 0.00 0.00; In 0.54 -1.06 1.63; In -1.23 0.69 -1.47; O 0.09 2.45 -1.14; In 0.71 2.43 1.04; O 0.86 0.85 2.62; O 2.22 0.00 -2.08; O 2.83 -0.56 0.98; O -2.75 1.43 -0.24; O -1.21 -1.23 2.80; O -2.73 -0.80 -1.68; In -2.32 -2.35 -0.42; In 2.14 2.06 -1.62; Ga 3.21 -0.91 -0.80", "imaginary_wavenumber_cm⁻¹": 144}, "end": {"metals_about_the_emptied_site": "In4"}, "end_over_the_start_eV": {"r²SCAN": -0.49, "HSE06": -0.74, "DD-PBE0": -0.74, "HISS": -1.01, "HSE06, relaxed": -0.75}, "barrier_eV": {"r²SCAN": 0.66, "HSE06": 0.5, "DD-PBE0": 0.49, "HISS": 0.32, "HSE06, relaxed": 0.46}, "barrier's_range_across_methods": {"eV": 0.35, "percent_of_their_mean": 71}, "zero-point_change_eV": 0.04, "rates": {"100 °C": {"prefactor_THz": 0.54, "log10_of_the_rate_per_second": {"r²SCAN": 2.8, "HSE06": 5.0, "DD-PBE0": 5.1, "HISS": 7.4, "HSE06, relaxed": 5.5}, "range_in_decades": 4.7}, "250 °C": {"prefactor_THz": 0.71, "log10_of_the_rate_per_second": {"r²SCAN": 5.5, "HSE06": 7.1, "DD-PBE0": 7.1, "HISS": 8.8, "HSE06, relaxed": 7.4}, "range_in_decades": 3.3}, "400 °C": {"prefactor_THz": 0.8, "log10_of_the_rate_per_second": {"r²SCAN": 6.9, "HSE06": 8.2, "DD-PBE0": 8.2, "HISS": 9.5, "HSE06, relaxed": 8.4}, "range_in_decades": 2.6}}}, {"hop": "the vacancy moves", "saddles_on_the_way": 1, "film's_change": {"furthest_move": "O by 2.30 Å", "move_over_0.5_Å": "7 O and 2 In", "bonds_broken": "3 In–O and 1 Sn–O", "bonds_made": "5 In–O"}, "saddle": {"its_unstable_mode_moves_most": "O", "moving_O's_metals": "In at 2.03 Å (4 O), In at 2.11 Å (6 O)", "atoms_within_3.5_Å_of_the_moving_O_xyz": "O 0.00 0.00 0.00; In -1.42 0.90 -1.12; In 1.42 -1.49 -0.47; O 2.33 0.26 1.26; In 1.43 2.17 0.90; In -1.93 -2.14 0.06; O -2.21 -0.99 -1.73; O 0.86 -1.33 -2.54; O -0.27 2.05 2.18; O 1.24 -2.29 1.53; O -2.52 1.75 0.42; In 1.24 -0.72 2.84; O -0.04 -3.31 -0.46", "imaginary_wavenumber_cm⁻¹": 175}, "end": {"metals_about_the_emptied_site": "In3"}, "end_over_the_start_eV": {"r²SCAN": -0.59, "HSE06": -0.58, "DD-PBE0": -0.58, "HISS": -0.58, "HSE06, relaxed": -0.56}, "barrier_eV": {"r²SCAN": 0.71, "HSE06": 0.66, "DD-PBE0": 0.66, "HISS": 0.59, "HSE06, relaxed": 0.65}, "barrier's_range_across_methods": {"eV": 0.11, "percent_of_their_mean": 17}, "zero-point_change_eV": 0.01, "rates": {"100 °C": {"prefactor_THz": 2.1, "log10_of_the_rate_per_second": {"r²SCAN": 2.8, "HSE06": 3.4, "DD-PBE0": 3.4, "HISS": 4.3, "HSE06, relaxed": 3.6}, "range_in_decades": 1.5}, "250 °C": {"prefactor_THz": 2.4, "log10_of_the_rate_per_second": {"r²SCAN": 5.6, "HSE06": 6.0, "DD-PBE0": 6.0, "HISS": 6.7, "HSE06, relaxed": 6.1}, "range_in_decades": 1.1}, "400 °C": {"prefactor_THz": 2.5, "log10_of_the_rate_per_second": {"r²SCAN": 7.1, "HSE06": 7.5, "DD-PBE0": 7.5, "HISS": 7.9, "HSE06, relaxed": 7.6}, "range_in_decades": 0.9}}}]}, {"charge": "0", "start": {"vacant_O_site_in_the_perfect_film": {"its_metals_(and_how_many_O_each_has)": "In at 2.06 Å (5 O), In at 2.07 Å (5 O), In at 2.11 Å (5 O)", "Bader_charge_e": -1.26, "electron's_potential_energy_over_the_mean_at_O_eV": 0.53}, "trapped_electrons": {"of_the_highest_filled_level": "In with 4 O has 19% (and gains 0.56 e), In with 4 O has 12% (and gains 0.38 e), In with 4 O has 6% (and gains 0.22 e)", "closest_of_those_metals": "In–In at 3.05 Å, against 3.12 in the perfect film"}}, "search": "15 relaxations at neighbouring places, 11 NEBs and 16 saddles", "ionising": "It can give electrons to the conduction band. In r²SCAN the lowest such way found has its top 0.02 eV over the start. That is only an upper bound, and has no rate, since the band lies well over its true edge at this k-point.", "hops": "None with a converged saddle and its electrons trapped all the way was found within about 3.5 eV, which doesn't show that there is none.", "notes": ["The search went on past any minimum in which its electrons stayed on the same two metals, or in the same lone pair of a Sn, Sb or Ge, and counted that as its own site."]}], "note_on_the_runs": "A run of rough relaxations has up to four, with the time of all and the steps of the longest.", "run_times": ["rough r²SCAN relaxations of a search, in our DFT code, 8 runs (154 atoms): 182 to 819 s each on 4 vCPUs (AMD EPYC, Intel Xeon).", "rough r²SCAN bands, with their saddles and descents, in our DFT code, 28 runs (154 atoms): 300 to 4,434 s each on 4 vCPUs (AMD EPYC, Intel Xeon).", "r²SCAN saddle search and single point, in our DFT code, 4 runs (154 atoms): 217 to 1,005 s each on 8 vCPUs (AMD EPYC, Intel Xeon).", "single points in HSE06, DD-PBE0, HISS, with the search for lower states, in our DFT code, 6 runs (154 atoms): 39 to 63 s each on one H100.", "HSE06 saddle search and single point, in our DFT code, 3 runs (154 atoms): 29 to 35 s each on one H100.", "r²SCAN relaxation and single point, in our DFT code, 3 runs (154 atoms): 465 to 760 s each on 8 vCPUs (Intel Xeon).", "HSE06 relaxation and single point, in our DFT code, 3 runs (154 atoms): 24 to 27 s each on one H100.", "the whole cell's rough r²SCAN force constants, by finite differences, in our DFT code, 4 runs (154 atoms): 172 to 184 s each on one H100."]}